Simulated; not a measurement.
{"reaction": "SiH3N(CH3)2 + SiCl4 → SiH2ClN(CH3)2 + SiHCl3", "what": "Exchange of ligands in the gas: H on Si changes places with Cl on the Si of SiCl4.", "about": "One reaction of two uncharged molecules in the gas. The first is a precursor for atomic layer or chemical vapour deposition, a fragment of one or the product of its earlier exchanges, and the other a co-reactant, etchant, by-product or radical that it may meet. Such reactions run where doses overlap, and are only analogues of those on a surface. The reaction was listed by rule, so the same pair may react faster in another way, and its molecules may never have been made. Each is taken as a monomer, though some, such as BH3 and many of Al's, dimerise. Formulas show which atoms are joined, and no multiple bonds.", "method": {"program": "PySCF 2.15.1, in Gaussian basis sets with density fitting. Elements beyond Kr have scalar-relativistic core potentials, and lighter ones no relativity.", "search": "The learned potential OrbMol-v2 searched each molecule's shapes, conformers and spins. It sought the path from random guesses with the bonds half made, and by drawing the free molecules together, and followed each saddle down on both sides. Isomers of one complex are taken to interconvert freely.", "structures": "The lowest few forms of each molecule and the lowest path's saddles were relaxed in ωB97X-D3(BJ), in def2-TZVP with def2-SVP on C and H. So were that path's intermediates, and the reactants' complex and the deepest one where the potential binds them by over 34 kJ/mol, in one whole spin. That functional also gave the harmonic vibrations (by finite differences), the dipoles, the Mayer bond orders and the Hirshfeld charges, whose free atoms are spherical, spin-restricted Hartree–Fock ones.", "energies": "Single points on those structures in def2-TZVPD, with no counterpoise correction. ωB97M-V is the main method, and each molecule has the spin that is lowest in it. Open shells are unrestricted, and so is a singlet saddle, pair's complex or molecule with a partly filled d shell, where ωB97X-D3(BJ) finds that lower. Those states were tested for stability only in that functional, from which the others start. The d⁰ molecules of Cr, Ru and Os were tested too, unless a doubt says otherwise, but are taken as open shells only where all four functionals prefer that by 8 kJ/mol or more, since exact exchange favours it. Other singlet molecules are restricted and untested. r²SCAN has no exact exchange, and usually puts barriers too low. Spin–orbit coupling is left out, but for the levels of free O, OH and halogen atoms, which are from separate first-order PBE0 runs in our DFT code.", "CCSD(T)": "On restricted Hartree–Fock orbitals with a frozen core, in def2-TZVPP, plus MP2's change on going to def2-QZVPP. It isn't extrapolated to a complete basis. Transition metals' outer s and p shells, and the d shells of Ga to Br and In to I, are correlated in these valence bases with no counterpoise correction, which overbinds their saddles and complexes (by up to 26 kJ/mol, or 39%, in a few tests in MP2).", "thermal_terms": "Ideal gases at 1 bar, of rigid rotors with unscaled harmonic vibrations, each in one conformer. The entropy of modes under about 100 cm⁻¹ is damped by Grimme's formula. All the methods share these terms.", "rates": "Transition-state theory from the free reactants over each saddle, with Eckart's tunnelling. That is in series with their meeting, as hard spheres 5 Å across, and with the products' parting, by detailed balance with such a meeting (or for a single product, with its falling apart at kT/h). They're forward rates, in the limit of high pressure, with any complex in a steady state. An error of 10 kJ/mol changes one eightfold at 300 °C. The shared entropies' error can be tenfold too, and isn't in the spread."}, "known_errors": ["Against measurements on small molecules, ωB97M-V missed three of our five marks. Its reaction enthalpies are off by 7 kJ/mol on average (8%) in 27 cases with no transition metal, which passed, and by 20 (24%) in 14 with one, which missed. Its 16 rates of abstraction are off threefold on average, which passed. Its 12 other rates are off twentyfold, and their changes between like cases by 106%, which missed. The worst are its only two of transition metals: Ti(NMe2)4 with NH3 is ten million times too slow, for no known reason, and Fe(CO)4 with H2, which changes spin, 20,000 times too fast. Its 20 activation energies are off by 7 kJ/mol (42%), which missed. In that order CCSD(T), which lacks that Ti case, is off by 6%, 16%, elevenfold, eightfold and 21%. Four more cases have no calculated rate. Nearly all the rates are of silanes and germanes, and none is of Mo, W, Ru, Rh or Ir, nor of an exchange between centres, a silylation, an addition to an oxo or a transfer of O.", "In 47 random cases with a rate, most of them small, a separate search from other random starts gave one over ten times higher in 1 (2%), by 300,000 times, and over ten times lower in 2.", "DFT refines only the potential's lowest saddle for a stage, unless that fails. "], "molecules": {"SiH3N(CH3)2": {"spin": "singlet", "reacting_bonds": ["Si–H 1.49 Å, order 0.95"], "charges_e": ["Si +0.34"], "dipole_D": 1.06, "symmetry_number": 1}, "SiCl4": {"spin": "singlet", "reacting_bonds": ["Si–Cl 2.02 Å, order 1.25"], "charges_e": ["Si +0.34"], "dipole_D": 0.01, "symmetry_number": 12}, "SiH2ClN(CH3)2": {"spin": "singlet", "reacting_bonds": ["Si–Cl 2.07 Å, order 1.11"], "charges_e": ["Si +0.36"], "dipole_D": 2.21, "symmetry_number": 1}, "SiHCl3": {"spin": "singlet", "reacting_bonds": ["Si–H 1.47 Å, order 0.94"], "charges_e": ["Si +0.35"], "dipole_D": 0.83, "symmetry_number": 3}}, "reaction_enthalpy_at_298_K_kJ_mol": {"ωB97M-V": -26.3, "PW6B95-D3(BJ)": -27.1, "PBE0-D3(BJ)": -27.0, "r²SCAN-D4": -26.4, "CCSD(T)": -27.8, "range": "1.5 kJ/mol, 6% of their mean size", "signs": "agree"}, "of_which_zero_point_kJ_mol": 4.0, "reaction_entropy_at_298_K_J_mol_K": 8.9, "ωB97M-V_reaction_free_energy_at_1_bar_kJ_mol": {"100 °C": -29.3, "200 °C": -29.7, "300 °C": -30.1, "400 °C": -30.3}, "paths": [{"whole_spin": "singlet", "tries": 176, "path": "The lowest found. A lower one may exist.", "stages": [{"imaginary_mode_cm-1": "140i", "enthalpy_over_the_free_reactants_at_298_K_kJ_mol": {"ωB97M-V": 140.3, "PW6B95-D3(BJ)": 126.8, "PBE0-D3(BJ)": 122.7, "r²SCAN-D4": 127.2, "CCSD(T)": 145.9, "range": "23.2 kJ/mol, 17% of their mean size", "signs": "agree"}, "of_which_zero_point_kJ_mol": 8.6, "entropy_at_298_K_J_mol_K": -172.9, "parting": ["Si–H 1.73 Å, order 0.36", "Si–Cl 2.20 Å, order 0.80"], "forming": ["Si–Cl 2.37 Å, order 0.55", "Si–H 1.58 Å, order 0.55"], "charge_on_the_first_reactants_atoms_e": 0.1, "structure_Å": "C 0.00 0.00 0.00; H 0.79 0.71 -0.32; H -0.18 0.15 1.07; H 0.38 -1.03 -0.15; N -1.23 0.21 -0.75; C -1.06 0.05 -2.19; H -0.75 -0.98 -2.43; H -2.00 0.25 -2.72; H -0.29 0.75 -2.58; Si -2.68 0.68 -0.02; H -2.37 0.49 1.42; H -3.96 0.00 -0.34; H -2.97 1.59 -1.45; Cl -1.77 3.54 -2.52; Si -3.54 3.06 -1.58; Cl -5.08 2.21 -2.65; Cl -4.32 4.98 -1.41; Cl -3.46 2.83 0.60"}]}], "rates": {"°C": [100, 200, 300, 400], "log10_rate_constant_cm3_per_molecule_and_s": {"ωB97M-V": [-35.2, -31.0, -28.2, -26.3], "PW6B95-D3(BJ)": [-33.3, -29.5, -27.0, -25.2], "PBE0-D3(BJ)": [-32.7, -29.0, -26.6, -24.9], "r²SCAN-D4": [-33.4, -29.5, -27.0, -25.3], "CCSD(T)": [-36.0, -31.6, -28.7, -26.7], "range": [3.3, 2.6, 2.1, 1.8]}, "ωB97M-V_log10_chance_per_collision": [-25.7, -21.5, -18.8, -16.9], "ωB97M-V_limited_at_300_°C_by": "a saddle", "ωB97M-V_tunnelling_factor_at_the_highest_saddle": [1.0, 1.0, 1.0, 1.0]}, "run_times": ["search over shapes, conformers and spins, with the learned potential OrbMol-v2, 4 runs (5 to 13 atoms): 10 to 32 s each on 4 vCPUs (AMD EPYC, Intel Xeon).", "ωB97X-D3(BJ) relaxations and vibrations, and single points in four functionals, in PySCF (13 atoms): 245 s on 4 vCPUs (AMD EPYC).", "ωB97X-D3(BJ) relaxations and vibrations, and single points in four functionals, in PySCF, 3 runs (5 to 13 atoms): 83 to 227 s each on 8 vCPUs (AMD EPYC, Intel Xeon).", "search for a reaction's path, with the learned potential OrbMol-v2, 2 runs (18 atoms): 723 to 834 s each on 16 vCPUs (AMD EPYC).", "ωB97X-D3(BJ) saddle search and vibrations, and single points in four functionals, in PySCF (18 atoms): 1,130 s on 16 vCPUs (AMD EPYC).", "CCSD(T) in a triple-zeta basis, and MP2 in that and a quadruple-zeta one, in PySCF (18 atoms): 4,579 s on 32 vCPUs (AMD EPYC).", "CCSD(T) in a triple-zeta basis, and MP2 in that and a quadruple-zeta one, in PySCF, 3 runs (5 to 13 atoms): 164 to 1,126 s each on 8 vCPUs (AMD EPYC).", "CCSD(T) in a triple-zeta basis, and MP2 in that and a quadruple-zeta one, in PySCF (5 atoms): 143 s on 4 vCPUs (AMD EPYC)."]}